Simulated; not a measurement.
{"series": "Adsorption of compounds of Ta on α-cristobalite SiO₂(101) with 2.4 OSiMe₃ and 2.4 OH per nm²", "what_changes": "the ligands", "about": "These values are gathered from the members' own records, and the series may have further members that aren't given here. A pair of members is compared in the methods that have both. The methods disagree on it if two put it in opposite orders, each by more than any stated margin, and it's otherwise too close to tell if one is within that margin. Signs are counted likewise. A percentage is null where the mean size is within the margin. Agreement between methods doesn't show that they're right.", "quantities": [{"quantity": "adsorption energy, in eV", "methods_and_checks": ["Plane-wave PAW DFT, with one adsorbate in a periodic slab's cell. A learned potential proposed the poses, r²SCAN+rVV10 relaxed the best, and the other functionals took its lowest structure, which they relaxed again on metals and left as it was elsewhere, so another form may be lower in them. Each value is for the lowest structure found in which the adsorbate stays whole, counted from the clean slab and the free adsorbate, and is negative for binding. A member that reacted in every start, or in effect in its lowest structure, is missing. Reactions weren't searched for and no barrier was calculated, so a member with no remark on a lower product may be only metastable too. Members can also differ in their cell, as each one's coverage shows, and unlike surfaces in their slab's thickness and in how fully they're ended."], "members": [{"member": "TaF5", "note": "0.6 per nm²; Ta bonded to the surface's O at 2.22 Å, hydrogen-bonded, reaching below the outermost atoms; counted from the monomer, though its vapour can be largely dimers; its class is unchecked against measurements; its own record has a doubt", "r²SCAN+rVV10": -1.21, "rev-vdW-DF2": -0.94, "RPBE-D3": -0.78, "HSE06-D3": -1.16, "ωB97M-V": -1.23}, {"member": "TaCl5", "note": "0.6 per nm²; Ta bonded to the surface's O at 2.28 Å, hydrogen-bonded, reaching below the outermost atoms; its class is unchecked against measurements; its own record has a doubt", "r²SCAN+rVV10": -0.9, "rev-vdW-DF2": -0.63, "RPBE-D3": -0.51, "HSE06-D3": -1.0, "ωB97M-V": -1.09}, {"member": "Ta(NMe2)5", "note": "0.6 per nm²; no bond to the surface, reaching below the outermost atoms; its class is unchecked against measurements", "r²SCAN+rVV10": -0.68, "rev-vdW-DF2": -0.58, "RPBE-D3": -0.67, "HSE06-D3": -0.75, "ωB97M-V": -0.82}], "agreement": {"margin": 0.05, "all methods": {"on_each_member's_sign": {"agree": 3, "disagree": 0}, "on_each_pair's_order": {"agree": 2, "disagree": 1}}, "rev-vdW-DF2 against r²SCAN+rVV10": {"on_each_member's_sign": {"agree": 3, "disagree": 0}, "on_each_pair's_order": {"agree": 2, "disagree": 0, "too_close_to_tell": 1}, "mean_difference": 0.213, "mean_absolute_difference_as_percent_of_the_mean_size": 22.9, "mean_absolute_difference_in_changes_between_members_as_percent_of_their_mean_size": 32.1}, "RPBE-D3 against r²SCAN+rVV10": {"on_each_member's_sign": {"agree": 3, "disagree": 0}, "on_each_pair's_order": {"agree": 2, "disagree": 1}, "mean_difference": 0.277, "mean_absolute_difference_as_percent_of_the_mean_size": 29.7, "mean_absolute_difference_in_changes_between_members_as_percent_of_their_mean_size": 79.2}, "HSE06-D3 against r²SCAN+rVV10": {"on_each_member's_sign": {"agree": 3, "disagree": 0}, "on_each_pair's_order": {"agree": 3, "disagree": 0}, "mean_difference": -0.04, "mean_absolute_difference_as_percent_of_the_mean_size": 7.9, "mean_absolute_difference_in_changes_between_members_as_percent_of_their_mean_size": 28.3}, "ωB97M-V against r²SCAN+rVV10": {"on_each_member's_sign": {"agree": 3, "disagree": 0}, "on_each_pair's_order": {"agree": 3, "disagree": 0}, "mean_difference": -0.117, "mean_absolute_difference_as_percent_of_the_mean_size": 12.5, "mean_absolute_difference_in_changes_between_members_as_percent_of_their_mean_size": 32.1}}}]}